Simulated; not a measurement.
{"material": "Fd-3m PrMg₂(100) on P4/nmm AgLaOS(102)", "family": "metals on semiconductors and insulators", "design": {"substrate": "AgLaOS", "film": "PrMg2", "fit": 1}, "method": "One abrupt interface between two stoichiometric slabs in vacuum, at 0 K, with the film strained to the substrate. Indices are on the axes of each space group's standard setting. Each crystal was relaxed beforehand in r²SCAN+rVV10 in VASP. The learned potential PET-MAD ranked its faces and endings, and with D3 chose the arrangement, and but for magnetic metals and some other magnets set the film's thinning and inner displacements and each slab's far face, which DFT holds as they are. r²SCAN+rVV10 in our DFT code (PAW, 480 eV, dipole correction) relaxed up to 6 Å on each side of the interface, and the same atoms of each slab alone, for up to three pairs of endings. The values are those of the pair with the highest work of separation less the cost of its two cuts, which is the potential's less what the bare slabs gain in DFT. Band edges are those of the unstrained bulk crystals in HSE06, plus any spin–orbit shift from r²SCAN in VASP, lined up by the atoms' potentials in each slab's middle, and followed to the interface along any field there.", "check_against_measurements": {"summary": "The barriers were compared with published measurements on 249 pairs, whatever face was measured and with a pair's two barriers related by its measured gap, and were 0.45 eV off for electrons and 0.53 for holes (root mean square), with the largest misses on wide gaps. Their differences between two substrates under one metal beat predicting none, though for electrons only narrowly without the gaps of over 5 eV, but those between two metals on one substrate didn't: they were 0.44 eV off against 0.38, though 70% of those measured at 0.2 eV or more had the right sign. The works were compared with those of 62 pairs, mostly from liquid drops on ceramics or glass and then raised by 28% (the median by which the solid metals' calculated surface energies exceed their liquids' measured surface tensions), and were 0.76 J/m² too high on average, most of all on nitrides, SiC and diamond, and their differences were worse than predicting none (1.04 against 0.54 J/m²). The dipole is unchecked. Where two metals' barriers were calculated to differ by 0.65 eV or more, the measured difference was typically a third of that, so a ranking of metals is the calculation's, and may not hold in real contacts. The 25 electron barriers that were calculated at 0.6 eV or less, with 1.5 eV or more for holes, were 0.5 eV too low on average. About a fifth of the library was added after this comparison: most of its magnets, ordered alloys and semimetals, every crystal of over 24 atoms, and those with Pr, Nd or a noble gas. Eleven electron barriers with those metals, seven of them Cr's, were then 0.77 eV off, or 0.43 without Cr on BN, which was 2.2 eV too low. Three more were stopped unfinished.", "properties": {"electron barrier": {"bar": "missed, with an error in a change of substrate of 0.63 eV, against a bar of 0.40 and 1.31 for predicting no change", "least_change_taken_as_resolved": "0.65 eV"}, "hole barrier": {"bar": "missed, with an error in a change of substrate of 0.80 eV, against a bar of 0.40 and 1.71 for predicting no change", "least_change_taken_as_resolved": "0.8 eV"}}, "failed": {"a barrier's change between two metals on one substrate": "an error of 0.44 eV, against a bar of 0.40 and 0.38 for predicting no change", "work of separation": "an error in a change of 1.04 J/m², against a bar of 0.45 and 0.54 for predicting no change"}}, "known_limit": "Against measurements of liquid metals on crystals with a gap, this method's works of separation did worse than predicting no change. They are those of ideal, clean faces, and can be many times the measured ones, above all on diamond, SiC and nitrides.", "warnings": ["The 4f electrons of Pr are held in the core, as for a trivalent atom, by pslibrary's PAW files with an added f projector that was set by agreement with VASP.", "Nothing tests how far the two crystals would react in time, or whether this interface could be grown. Other faces, endings or oxygen contents can give very different values."], "caution": "Some of these results are doubtful; see the notes after them.", "substrate": {"formula": "AgLaOS", "space_group": "P4/nmm", "lattice_lengths_A": [4.052, 4.052, 9.009], "face": "(102)", "cells_in_the_ending": 1, "outer_planes_before_relaxing": "AgO, S at 0.3 Å, La₂ at 0.8 Å, S at 1.2 Å", "on_the_relaxed_bare_face": "each element's outermost atom lies at a depth of 0.0 Å for O, 0.0 Å for Ag, 0.1 Å for S and 0.7 Å for La", "hse06_gap_eV": 2.39, "r2scan_rvv10_gap_without_spin_orbit_coupling_eV": 1.77, "spin_orbit_coupling_included": true, "bare_ionisation_energy_eV": 5.15, "bare_electron_affinity_eV": 2.76}, "film": {"formula": "PrMg2", "space_group": "Fd-3m", "lattice_lengths_A": [8.689, 8.689, 8.689], "face": "(100)", "cells_in_the_ending": 1, "outer_planes_before_relaxing": "Mg₂, Pr at 1.1 Å, Mg₂ at 2.2 Å", "on_the_relaxed_bare_face": "each element's outermost atom lies at a depth of 0.0 Å for Mg and 1.1 Å for Pr", "note": "The lattice lengths are the unstrained crystal's, and the bare levels the strained film's.", "bare_work_function_eV": 3.58}, "fit": "4 cells of PrMg₂(100) on 3 of AgLaOS(102), with [01-1] along [20-1], in 147.3 Å² and 216 atoms; the film is strained by −1.1% and −1.4% in the plane and +0.9% along its normal", "values": {"electron_barrier_eV": 0.31, "hole_barrier_eV": 2.08, "work_of_separation_J_per_m2": 1.51, "shortest_distance_across_A": 1.99, "interface_dipole_eV": 0.51}, "standard_errors": {"work_of_separation_J_per_m2": 0.03, "electron_barrier_eV": 0.03, "hole_barrier_eV": 0.03, "interface_dipole_eV": 0.07}, "definitions": {"electron_barrier_eV": "The substrate's conduction edge less the Fermi level.", "hole_barrier_eV": "The Fermi level less the substrate's valence edge.", "work_of_separation_J_per_m2": "The energy to part the interface into two relaxed slabs, with the film still strained.", "shortest_distance_across_A": "The shortest distance between an atom of the substrate and one of the film.", "interface_dipole_eV": "How far joining raises the film's levels against the substrate's, from where a common vacuum level puts them.", "standard_errors": "Rough allowances for tied endings, a field in a slab, charge in r²SCAN's bands or a semimetal's gap on the k-mesh. They aren't statistical, and leave out the method's own error."}, "search": ["the learned potential PET-MAD, with D3's dispersion, relaxed 30 placings of 3 pairs of endings, and has a work of separation of 1.67 J/m² for this one", "AgLaOS ends, before relaxing and in one cell of its face, in AgO, S at 0.3 Å, La₂ at 0.8 Å, S at 1.2 Å", "PrMg₂ ends, before relaxing and in one cell of its face, in Mg₂, Pr at 1.1 Å, Mg₂ at 2.2 Å", "the potential has no spin, and was given La in place of Pr"], "other_endings": ["in the same DFT with PrMg₂ ending in Mg, Pr at 1.1 Å, Mg₂ at 2.2 Å (the cut goes through a plane of Mg₂, and leaves it partly filled, with Mg), which ranks 0.01 J/m² behind: electron barrier 0.25 eV, hole barrier 2.15 eV, dipole +0.37 eV and work of separation 1.56 J/m², with a bare work function of 3.38 eV for PrMg₂ and Mg–O nearest across (its joined cell's furthest atom, of Mg, moved 3.36 Å; less sure, for charge in r²SCAN's own bands, a rearranged joined cell, a rearranged bare slab and the start of a reaction or of mixing)", "another pair of endings ties with the first, in this ranking or in the potential's alone, so its values could have come first"], "bonding": "shortest distance across 1.99 Å (Mg–O, the film's atom first); contacts within 1.17 times their covalent radii and 0.7 Å of both atoms' shortest: Mg–O 1.4 per nm² at 1.99 Å, Pr–O 0.7 per nm² at 2.30 Å, Mg–S 3.4 per nm² at 2.48–2.81 Å, Mg–Ag 10.9 per nm² at 2.59–3.30 Å, Pr–S 2.0 per nm² at 2.92–3.07 Å, Pr–Ag 2.7 per nm² at 3.16–3.33 Å, Mg–La 0.7 per nm² at 3.45 Å", "structure": {"cell_A": [[0.0, 12.118, 0.0], [-12.156, 0.0, 0.0], [0.0, 0.0, 43.2]], "symbols": "Ag O S La La S Ag O Ag O S La La S Ag O Ag O S La La S Ag O Ag O S La La S Ag O Ag O S La La S Ag O Ag O S La La S Ag O Ag O S La La S Ag O Ag O S La La S Ag O Ag O S La La S Ag O Ag O S La La S Ag O Ag O S La La S Ag O Ag O S La La S Ag O Ag O S La La S Ag O Ag O S La La S Ag O Ag O S La La S Ag O Ag O S La La S Ag O Ag O S La La S Ag O Ag O S La La S Ag O Pr Mg Mg Pr Mg Mg Pr Mg Mg Pr Mg Mg Pr Mg Mg Pr Mg Mg Pr Mg Mg Pr Mg Mg Pr Mg Mg Pr Mg Mg Pr Mg Mg Pr Mg Mg Pr Mg Mg Pr Mg Mg Pr Mg Mg Pr Mg Mg Pr Mg Mg Pr Mg Mg Pr Mg Mg Pr Mg Mg Pr Mg Mg Pr Mg Mg Pr Mg Mg Pr Mg Mg", "substrate_atoms": 144, "positions_from_the_learned_potential_A": [[-8.1, 10.71, 6.87], [-8.1, 4.63, 6.57], [-8.1, 1.23, 6.84], [-8.1, 6.86, 7.31], [-6.08, 3.72, 7.31], [-6.08, 9.27, 7.43], [-6.08, 0.14, 8.02], [-6.08, 5.94, 8.06], [-8.1, 1.32, 9.53], [-8.1, 7.31, 9.56], [-8.1, 3.93, 9.87], [-8.11, 9.61, 10.2], [-6.08, 6.4, 10.41], [-6.08, 12.06, 10.68], [-6.08, 2.6, 11.04], [-6.08, 8.68, 11.02], [-8.1, 3.99, 12.53], [-8.1, 10.05, 12.53], [-8.1, 6.64, 12.87], [-8.1, 0.2, 13.21], [-6.08, 9.13, 13.35], [-6.08, 2.7, 13.69], [-6.08, 5.34, 14.03], [-6.08, 11.4, 14.03], [-8.1, 6.7, 15.54], [-8.1, 0.64, 15.54], [-8.1, 9.35, 15.88], [-8.1, 2.91, 16.22], [-6.08, 11.84, 16.36], [-6.08, 5.41, 16.7], [-6.08, 8.05, 17.04], [-6.08, 1.99, 17.04], [-7.89, 9.52, 18.64], [-8.11, 3.34, 18.58], [-8.12, 12.07, 18.83], [-8.11, 5.63, 19.11], [-6.06, 2.41, 19.33], [-6.07, 8.11, 19.77], [-4.6, 0.07, 21.5], [-6.09, 4.72, 19.97], [-7.63, 0.04, 21.21], [-8.11, 6.08, 21.57], [-8.14, 2.34, 22.32], [-8.11, 8.36, 22.17], [-6.06, 5.18, 22.2], [-6.26, 10.78, 22.81], [-6.87, 3.28, 24.6], [-6.04, 7.5, 23.04], [-4.05, 10.71, 6.87], [-4.05, 4.63, 6.57], [-4.05, 1.23, 6.84], [-4.05, 6.86, 7.31], [-2.03, 3.72, 7.31], [-2.02, 9.27, 7.43], [-2.02, 0.14, 8.02], [-2.03, 5.94, 8.06], [-4.05, 1.32, 9.53], [-4.05, 7.31, 9.56], [-4.05, 3.93, 9.87], [-4.05, 9.61, 10.2], [-2.03, 6.4, 10.41], [-2.02, 12.06, 10.68], [-2.03, 2.6, 11.04], [-2.03, 8.68, 11.02], [-4.05, 3.99, 12.53], [-4.05, 10.05, 12.53], [-4.05, 6.64, 12.87], [-4.05, 0.2, 13.21], [-2.03, 9.13, 13.35], [-2.03, 2.7, 13.69], [-2.03, 5.34, 14.03], [-2.03, 11.4, 14.03], [-4.05, 6.7, 15.54], [-4.05, 0.64, 15.54], [-4.05, 9.35, 15.88], [-4.05, 2.91, 16.22], [-2.03, 11.84, 16.36], [-2.03, 5.41, 16.7], [-2.03, 8.05, 17.04], [-2.03, 1.99, 17.04], [-4.2, 9.56, 18.65], [-4.06, 3.35, 18.53], [-4.02, 12.04, 18.99], [-4.05, 5.62, 19.08], [-2.03, 2.37, 19.35], [-2.04, 8.16, 19.73], [-2.11, 11.01, 20.43], [-2.04, 4.7, 19.94], [-2.13, 1.36, 23.1], [-4.02, 6.08, 21.48], [-4.14, 2.61, 21.86], [-4.01, 8.32, 22.0], [-2.04, 4.99, 22.2], [-1.95, 10.67, 23.0], [-2.1, 3.6, 25.07], [-2.04, 7.32, 23.15], [-12.15, 10.71, 6.87], [-12.15, 4.63, 6.57], [-12.15, 1.23, 6.84], [-0.0, 6.86, 7.31], [-10.13, 3.72, 7.31], [-10.13, 9.27, 7.43], [-10.13, 0.14, 8.02], [-10.13, 5.94, 8.06], [-0.0, 1.32, 9.53], [-12.16, 7.31, 9.56], [-12.15, 3.93, 9.87], [-0.0, 9.61, 10.2], [-10.13, 6.4, 10.41], [-10.13, 12.06, 10.68], [-10.13, 2.6, 11.04], [-10.13, 8.68, 11.02], [0.0, 3.99, 12.53], [0.0, 10.05, 12.53], [0.0, 6.64, 12.87], [0.0, 0.2, 13.21], [-10.13, 9.13, 13.35], [-10.13, 2.7, 13.69], [-10.13, 5.34, 14.03], [-10.13, 11.4, 14.03], [0.0, 6.7, 15.54], [0.0, 0.64, 15.54], [0.0, 9.35, 15.88], [0.0, 2.91, 16.22], [-10.13, 11.84, 16.36], [-10.13, 5.41, 16.7], [-10.13, 8.05, 17.04], [-10.13, 1.99, 17.04], [-0.08, 9.5, 18.56], [-12.15, 3.33, 18.54], [-0.02, 12.03, 19.01], [-0.01, 5.59, 19.09], [-10.14, 2.38, 19.35], [-10.14, 8.13, 19.75], [-10.06, 10.79, 20.05], [-10.11, 4.71, 19.98], [-11.95, 0.15, 21.71], [-0.04, 6.05, 21.49], [-12.12, 2.66, 21.84], [-0.06, 8.3, 21.99], [-10.15, 5.14, 22.21], [-10.04, 10.78, 22.76], [-9.51, 3.2, 24.71], [-10.17, 7.48, 23.05], [-5.13, 6.43, 36.63], [-3.61, 9.46, 35.84], [-0.6, 9.46, 35.84], [-2.1, 6.43, 34.76], [-5.14, 10.98, 33.62], [-5.14, 7.94, 33.62], [-2.1, 9.46, 32.52], [-0.58, 6.43, 31.43], [-3.62, 6.43, 31.43], [-5.14, 9.46, 30.34], [-2.09, 7.98, 29.19], [-2.09, 10.97, 29.24], [-5.2, 6.58, 28.19], [-3.68, 9.49, 27.03], [-0.48, 9.5, 27.03], [-2.07, 6.96, 25.37], [-4.65, 11.04, 24.67], [-5.51, 7.79, 24.92], [-5.13, 0.37, 36.63], [-3.61, 3.4, 35.84], [-0.6, 3.4, 35.84], [-2.1, 0.37, 34.76], [-5.14, 4.92, 33.62], [-5.14, 1.88, 33.62], [-2.1, 3.4, 32.52], [-0.58, 0.37, 31.43], [-3.62, 0.37, 31.43], [-5.14, 3.4, 30.34], [-2.08, 1.85, 29.33], [-2.1, 4.99, 29.3], [-5.14, 0.35, 27.84], [-3.61, 3.34, 27.35], [-0.6, 3.37, 27.35], [-2.06, 0.37, 26.18], [-4.78, 4.91, 25.34], [-4.47, 2.03, 24.37], [-11.21, 6.43, 36.63], [-9.68, 9.46, 35.84], [-6.68, 9.46, 35.84], [-8.18, 6.43, 34.76], [-11.21, 10.98, 33.62], [-11.22, 7.94, 33.62], [-8.18, 9.46, 32.52], [-6.66, 6.43, 31.43], [-9.7, 6.43, 31.43], [-11.22, 9.46, 30.34], [-8.18, 7.99, 29.22], [-8.19, 11.0, 29.16], [-11.17, 6.59, 28.18], [-9.63, 9.54, 26.91], [-6.71, 9.55, 26.91], [-8.14, 6.11, 26.12], [-11.83, 10.97, 24.5], [-10.76, 7.76, 24.91], [-11.21, 0.37, 36.63], [-9.68, 3.4, 35.84], [-6.68, 3.4, 35.84], [-8.18, 0.37, 34.76], [-11.21, 4.92, 33.62], [-11.22, 1.88, 33.62], [-8.18, 3.4, 32.52], [-6.66, 0.37, 31.43], [-9.7, 0.37, 31.43], [-11.22, 3.4, 30.34], [-8.18, 1.86, 29.28], [-8.16, 4.92, 29.3], [-11.23, 0.37, 27.7], [-9.76, 3.38, 27.29], [-6.61, 3.33, 27.22], [-8.22, 0.24, 24.4], [-11.54, 4.9, 25.33], [-11.9, 2.02, 24.32]], "relaxed_positions_A": [[-8.1, 10.71, 6.87], [-8.1, 4.63, 6.57], [-8.1, 1.23, 6.84], [-8.1, 6.86, 7.31], [-6.08, 3.72, 7.31], [-6.08, 9.27, 7.43], [-6.08, 0.14, 8.02], [-6.08, 5.94, 8.06], [-8.1, 1.32, 9.53], [-8.1, 7.31, 9.56], [-8.1, 3.93, 9.87], [-8.11, 9.61, 10.2], [-6.08, 6.4, 10.41], [-6.08, 12.06, 10.68], [-6.08, 2.6, 11.04], [-6.08, 8.68, 11.02], [-8.1, 3.99, 12.53], [-8.1, 10.05, 12.53], [-8.1, 6.64, 12.87], [-8.1, 0.2, 13.21], [-6.08, 9.13, 13.35], [-6.08, 2.7, 13.69], [-6.08, 5.34, 14.03], [-6.08, 11.4, 14.03], [-8.1, 6.7, 15.54], [-8.1, 0.64, 15.54], [-8.1, 9.35, 15.88], [-8.1, 2.91, 16.22], [-6.08, 11.84, 16.36], [-6.08, 5.41, 16.7], [-6.08, 8.05, 17.04], [-6.08, 1.99, 17.04], [-7.93, 9.53, 18.7], [-8.11, 3.34, 18.56], [-8.13, 12.05, 18.82], [-8.1, 5.63, 19.14], [-6.06, 2.42, 19.35], [-6.08, 8.09, 19.74], [-4.53, 0.06, 21.52], [-6.09, 4.72, 19.98], [-7.65, 0.08, 21.23], [-8.1, 6.08, 21.57], [-8.12, 2.4, 22.29], [-8.1, 8.32, 22.18], [-6.05, 5.15, 22.24], [-6.22, 10.77, 22.76], [-6.9, 3.29, 24.7], [-6.03, 7.48, 23.1], [-4.05, 10.71, 6.87], [-4.05, 4.63, 6.57], [-4.05, 1.23, 6.84], [-4.05, 6.86, 7.31], [-2.03, 3.72, 7.31], [-2.02, 9.27, 7.43], [-2.02, 0.14, 8.02], [-2.03, 5.94, 8.06], [-4.05, 1.32, 9.53], [-4.05, 7.31, 9.56], [-4.05, 3.93, 9.87], [-4.05, 9.61, 10.2], [-2.03, 6.4, 10.41], [-2.02, 12.06, 10.68], [-2.03, 2.6, 11.04], [-2.03, 8.68, 11.02], [-4.05, 3.99, 12.53], [-4.05, 10.05, 12.53], [-4.05, 6.64, 12.87], [-4.05, 0.2, 13.21], [-2.03, 9.13, 13.35], [-2.03, 2.7, 13.69], [-2.03, 5.34, 14.03], [-2.03, 11.4, 14.03], [-4.05, 6.7, 15.54], [-4.05, 0.64, 15.54], [-4.05, 9.35, 15.88], [-4.05, 2.91, 16.22], [-2.03, 11.84, 16.36], [-2.03, 5.41, 16.7], [-2.03, 8.05, 17.04], [-2.03, 1.99, 17.04], [-4.2, 9.53, 18.69], [-4.06, 3.36, 18.52], [-4.02, 12.04, 18.93], [-4.05, 5.63, 19.13], [-2.03, 2.38, 19.37], [-2.03, 8.12, 19.7], [-2.15, 10.97, 20.34], [-2.03, 4.7, 19.95], [-2.15, 1.41, 23.22], [-4.03, 6.09, 21.5], [-4.13, 2.6, 21.81], [-3.98, 8.32, 22.11], [-2.03, 4.99, 22.24], [-1.8, 10.65, 22.84], [-2.12, 3.65, 25.14], [-2.04, 7.31, 23.18], [-12.15, 10.71, 6.87], [-12.15, 4.63, 6.57], [-12.15, 1.23, 6.84], [-0.0, 6.86, 7.31], [-10.13, 3.72, 7.31], [-10.13, 9.27, 7.43], [-10.13, 0.14, 8.02], [-10.13, 5.94, 8.06], [-0.0, 1.32, 9.53], [-12.16, 7.31, 9.56], [-12.15, 3.93, 9.87], [-0.0, 9.61, 10.2], [-10.13, 6.4, 10.41], [-10.13, 12.06, 10.68], [-10.13, 2.6, 11.04], [-10.13, 8.68, 11.02], [0.0, 3.99, 12.53], [0.0, 10.05, 12.53], [0.0, 6.64, 12.87], [0.0, 0.2, 13.21], [-10.13, 9.13, 13.35], [-10.13, 2.7, 13.69], [-10.13, 5.34, 14.03], [-10.13, 11.4, 14.03], [0.0, 6.7, 15.54], [0.0, 0.64, 15.54], [0.0, 9.35, 15.88], [0.0, 2.91, 16.22], [-10.13, 11.84, 16.36], [-10.13, 5.41, 16.7], [-10.13, 8.05, 17.04], [-10.13, 1.99, 17.04], [-0.05, 9.48, 18.62], [-12.15, 3.34, 18.53], [0.01, 12.02, 18.93], [0.0, 5.59, 19.14], [-10.13, 2.38, 19.38], [-10.12, 8.13, 19.72], [-10.09, 10.87, 20.16], [-10.1, 4.71, 19.99], [-12.12, 0.11, 21.76], [-0.02, 6.03, 21.52], [-12.11, 2.63, 21.81], [-0.04, 8.28, 22.07], [-10.14, 5.11, 22.26], [-10.03, 10.75, 22.76], [-9.52, 3.22, 24.85], [-10.16, 7.45, 23.11], [-5.14, 6.46, 36.75], [-3.62, 9.49, 35.97], [-0.61, 9.49, 35.97], [-2.11, 6.46, 34.89], [-5.15, 11.01, 33.75], [-5.15, 7.98, 33.75], [-2.11, 9.5, 32.64], [-0.59, 6.46, 31.56], [-3.63, 6.46, 31.56], [-5.15, 9.49, 30.46], [-2.11, 8.0, 29.26], [-2.1, 10.99, 29.32], [-5.22, 6.57, 28.3], [-3.7, 9.49, 27.07], [-0.51, 9.51, 27.09], [-2.07, 6.97, 25.45], [-4.94, 11.08, 24.85], [-5.56, 7.82, 25.0], [-5.14, 0.4, 36.75], [-3.62, 3.43, 35.97], [-0.61, 3.43, 35.97], [-2.11, 0.4, 34.89], [-5.15, 4.95, 33.75], [-5.15, 1.92, 33.75], [-2.11, 3.44, 32.64], [-0.59, 0.41, 31.56], [-3.63, 0.41, 31.56], [-5.15, 3.44, 30.46], [-2.1, 1.84, 29.42], [-2.11, 5.01, 29.38], [-5.22, 0.35, 28.0], [-3.63, 3.32, 27.43], [-0.61, 3.34, 27.41], [-2.14, 0.36, 26.2], [-4.8, 4.94, 25.44], [-4.48, 2.13, 24.38], [-11.22, 6.46, 36.75], [-9.69, 9.49, 35.97], [-6.69, 9.49, 35.97], [-8.19, 6.46, 34.89], [-11.23, 11.01, 33.75], [-11.23, 7.98, 33.75], [-8.19, 9.5, 32.64], [-6.67, 6.46, 31.56], [-9.71, 6.46, 31.56], [-11.23, 9.49, 30.46], [-8.18, 8.0, 29.34], [-8.21, 11.01, 29.32], [-11.15, 6.58, 28.28], [-9.66, 9.56, 27.06], [-6.73, 9.56, 27.06], [-8.16, 6.12, 26.26], [-11.77, 10.96, 24.58], [-10.72, 7.81, 24.98], [-11.22, 0.4, 36.75], [-9.69, 3.43, 35.97], [-6.69, 3.43, 35.97], [-8.19, 0.4, 34.89], [-11.23, 4.95, 33.75], [-11.23, 1.92, 33.75], [-8.19, 3.44, 32.64], [-6.67, 0.41, 31.56], [-9.71, 0.41, 31.56], [-11.23, 3.44, 30.46], [-8.19, 1.88, 29.41], [-8.17, 4.95, 29.44], [-11.17, 0.37, 27.86], [-9.76, 3.42, 27.42], [-6.64, 3.35, 27.32], [-8.25, 0.27, 24.39], [-11.56, 4.94, 25.43], [-11.94, 2.11, 24.37]], "largest_force_eV_per_A": 0.069}, "notes_on_the_results": {"warnings": ["The joined cell has rearranged, moving an atom of Ag in AgLaOS by 3.1 Å and an atom of Pr in PrMg₂ by 1.7 Å, and another search could end elsewhere.", "The crystals have begun to react or mix, and the values include that. These atoms have lost at least half of their shortest bonds to their own crystal, and are bonded to the other: 1 S of AgLaOS (from Ag to Mg) and 3 Ag of AgLaOS (from S to Mg).", "Alone, the slab of AgLaOS has rearranged, moving an atom of Ag by 1.6 Å. Its bare levels are that slab's, and the work is measured against it."]}, "run_times": ["structure search with the learned potential PET-MAD and D3 (216 atoms): 548 s on 16 vCPUs (AMD EPYC).", "r²SCAN+rVV10 potentials and edges of a bulk crystal in our DFT code (8 atoms): 13 s on 16 vCPUs (Intel Xeon).", "HSE06 band edges of a bulk crystal in our DFT code (8 atoms): 17 s on 16 vCPUs (Intel Xeon).", "r²SCAN+rVV10 relaxation of a slab in our DFT code, 5 runs (72 to 216 atoms): 198 to 3,987 s each on 16 vCPUs (AMD EPYC, Intel Xeon).", "r²SCAN+rVV10 single point of a slab in our DFT code, 3 runs (144 to 216 atoms): 223 to 669 s each on 60 vCPUs (AMD EPYC, Intel Xeon).", "r²SCAN+rVV10 single point of a slab in our DFT code, 2 runs (72 atoms): 64 to 140 s each on 16 vCPUs (AMD EPYC)."]}